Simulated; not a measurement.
{"series": "Core-level shifts of N in germanium", "what_changes": "its site, its partner and the charge", "about": "These values are gathered from the members' own records, and the series may have further members that aren't given here. A pair of members is compared in the methods that have both. The methods disagree on it if two put it in opposite orders, each by more than any stated margin, and it's otherwise too close to tell if one is within that margin. Signs are counted likewise. A percentage is null where the mean size is within the margin. Agreement between methods doesn't show that they're right.", "quantities": [{"quantity": "its N 1s shift, against the line of N_Ge(-1) in the same crystal, in eV", "methods_and_checks": ["Each is a ΔSCF shift in VASP, with a whole core hole, on r²SCAN's structure in a cell of 216 sites, and is positive for a higher binding energy. A small v is a vacancy. This method missed its lab check: r²SCAN's shifts of hosts' atoms were a mean 56% off those measured for the same bonds at surfaces, at interfaces and in films, mostly too large at charged defects and too small at neutral ones, and its shifts of guests were 89% off. That of Si–H in silicon had the wrong sign, and no metal's line was checked. With one k-point, atoms that should be alike beside a deep defect in silicon can differ in their places and shifts, and the most shifted of them is the one given. This host's narrow gap probably gives it the same error."], "members": [{"member": "Al_Ge–N_Ge(-2)", "note": "The N has 1 Al at 1.87 Å and 2 Ge at 1.91 to 1.92 Å.", "r²SCAN": -0.53, "HSE06": -0.57, "PBEsol": -0.48}, {"member": "Al_Ge–N_Ge(0)", "note": "The N has 1 Al at 2.01 Å and 3 Ge at 2.11 to 2.12 Å. With the hole the lowest empty level lies only 0.07 eV in r²SCAN above the highest filled one, at this k-point, and the far atoms feel only part of the charge that they do of a hole in the perfect crystal (53% in r²SCAN and 75% in HSE06). So some charge may have fallen towards that hole, or another final state may lie close by, and this shift is less sure.", "r²SCAN": 1.29, "HSE06": 1.37}, {"member": "As_Ge–N_Ge(0)", "note": "The N has 3 Ge at 1.94 to 1.95 Å. With the hole the far atoms feel only part of the charge that they do of a hole in the perfect crystal (69% in PBEsol). So some charge may have fallen towards that hole, or another final state may lie close by, and this shift is less sure.", "r²SCAN": 0.3, "HSE06": 0.3, "PBEsol": 0.26}, {"member": "B_Ge–N_Ge(0)", "note": "The N has 3 Ge at 1.96 Å. With the hole the lowest empty level lies only 0.12 eV in PBEsol above the highest filled one, at this k-point. So some charge may have fallen towards that hole, or another final state may lie close by, and this shift is less sure.", "r²SCAN": 0.51, "HSE06": 0.52, "PBEsol": 0.43}, {"member": "Bi_Ge–N_Ge(0)", "note": "The N has 3 Ge at 1.95 to 1.96 Å.", "r²SCAN": 0.28, "HSE06": 0.28, "PBEsol": 0.25}, {"member": "C_Ge–N_Ge(-1)", "note": "The N has 3 Ge at 1.94 Å. With the hole the lowest empty level lies only 0.05 eV in PBEsol above the highest filled one, at this k-point. So some charge may have fallen towards that hole, or another final state may lie close by, and this shift is less sure.", "r²SCAN": 0.26, "HSE06": 0.24, "PBEsol": 0.21}, {"member": "C_Ge–N_Ge(-3)", "note": "The N has 1 C at 1.24 Å and 1 Ge at 1.87 Å.", "r²SCAN": 0.19, "HSE06": 0.15}, {"member": "Ga_Ge–N_Ge(0)", "note": "The N has 3 Ge at 2.08 to 2.09 Å and 1 Ga at 2.18 Å. With the hole the lowest empty level lies only 0.08 eV in r²SCAN above the highest filled one, at this k-point, and the far atoms feel only part of the charge that they do of a hole in the perfect crystal (57% in r²SCAN and 74% in HSE06). So some charge may have fallen towards that hole, or another final state may lie close by, and this shift is less sure.", "r²SCAN": 1.27, "HSE06": 1.34}, {"member": "In_Ge–N_Ge(0)", "note": "The N has 3 Ge at 2.06 Å and 1 In at 2.34 Å. With the hole the lowest empty level lies only 0.13 eV in r²SCAN above the highest filled one, at this k-point, and the far atoms feel only part of the charge that they do of a hole in the perfect crystal (68% in r²SCAN). So some charge may have fallen towards that hole, or another final state may lie close by, and this shift is less sure.", "r²SCAN": 1.13, "HSE06": 1.19}, {"member": "N_Ge–F_i(0)", "note": "The N has 3 Ge at 1.94 to 1.96 Å and 1 F at 2.45 Å.", "r²SCAN": 0.2, "HSE06": 0.19, "PBEsol": 0.19}, {"member": "N_Ge–H_i(0)", "note": "The N has 1 H at 1.06 Å and 3 Ge at 2.08 Å. With the hole the far atoms feel only part of the charge that they do of a hole in the perfect crystal (62% in PBEsol). So some charge may have fallen towards that hole, or another final state may lie close by, and this shift is less sure.", "r²SCAN": 1.25, "HSE06": 1.29, "PBEsol": 1.12}, {"member": "N_Ge–N_Ge(0)", "note": "The N has 3 Ge at 1.94 Å.", "r²SCAN": 0.47, "HSE06": 0.46}, {"member": "N_Ge–O_i(-1)", "note": "The N has 3 Ge at 1.90 to 1.95 Å.", "r²SCAN": -0.09, "HSE06": -0.09, "PBEsol": -0.08}, {"member": "N_Ge–P_Ge(0)", "note": "The N has 3 Ge at 1.94 Å. With the hole the far atoms feel only part of the charge that they do of a hole in the perfect crystal (73% in PBEsol). So some charge may have fallen towards that hole, or another final state may lie close by, and this shift is less sure.", "r²SCAN": 0.31, "HSE06": 0.31, "PBEsol": 0.27}, {"member": "N_Ge–S_Ge(+1)", "note": "The N has 3 Ge at 1.94 to 1.95 Å. With the hole the far atoms feel only part of the charge that they do of a hole in the perfect crystal (64% in PBEsol). So some charge may have fallen towards that hole, or another final state may lie close by, and this shift is less sure.", "r²SCAN": 0.57, "HSE06": 0.57, "PBEsol": 0.51}, {"member": "N_Ge–Sb_Ge(0)", "note": "The N has 3 Ge at 1.94 to 1.95 Å.", "r²SCAN": 0.23, "HSE06": 0.24, "PBEsol": 0.2}, {"member": "N_Ge–Si_Ge(-1)", "note": "The N has 1 Si at 1.77 Å and 2 Ge at 1.97 to 1.98 Å.", "r²SCAN": 0.16, "HSE06": 0.15, "PBEsol": 0.14}, {"member": "N_Ge–Sn_Ge(-1)", "note": "The N has 2 Ge at 1.91 Å and 1 Sn at 2.14 Å. With the hole the lowest empty level lies only 0.20 eV in PBEsol above the highest filled one, at this k-point. So some charge may have fallen towards that hole, or another final state may lie close by, and this shift is less sure.", "r²SCAN": -0.34, "HSE06": -0.34, "PBEsol": -0.3}, {"member": "N_Ge–v_Ge(-1)", "note": "The N has 3 Ge at 1.95 to 1.96 Å. In the search for starts, another spin was too close to this closed shell to tell which is lower.", "r²SCAN": 0.31, "HSE06": 0.31, "PBEsol": 0.24}, {"member": "N_Ge–v_Ge(-3)", "note": "The N has 3 Ge at 1.95 to 1.96 Å. With the hole the lowest empty level lies only 0.17 eV in r²SCAN and 0.03 eV in PBEsol above the highest filled one, at this k-point. So some charge may have fallen towards that hole, or another final state may lie close by, and this shift is less sure.", "r²SCAN": 0.0, "HSE06": -0.01, "PBEsol": -0.06}], "agreement": {"margin": 0.1, "all methods": {"on_each_member's_sign": {"agree": 18, "disagree": 0, "too_close_to_tell": 2}, "on_each_pair's_order": {"agree": 152, "disagree": 0, "too_close_to_tell": 38}}, "HSE06 against r²SCAN": {"on_each_member's_sign": {"agree": 18, "disagree": 0, "too_close_to_tell": 2}, "on_each_pair's_order": {"agree": 155, "disagree": 0, "too_close_to_tell": 35}, "mean_difference": 0.0065, "mean_absolute_difference_as_percent_of_the_mean_size": 4.2, "mean_absolute_difference_in_changes_between_members_as_percent_of_their_mean_size": 6.1}, "PBEsol against r²SCAN": {"on_each_member's_sign": {"agree": 13, "disagree": 0, "too_close_to_tell": 2}, "on_each_pair's_order": {"agree": 78, "disagree": 0, "too_close_to_tell": 27}, "mean_difference": -0.0347, "mean_absolute_difference_as_percent_of_the_mean_size": 13.5, "mean_absolute_difference_in_changes_between_members_as_percent_of_their_mean_size": 12.0}}}]}